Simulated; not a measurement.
{"reaction": "Pt(CH3)2(CO)2 + HBr → Pt(CH3)Br(CO)2 + CH4", "what": "Protolysis in the gas: the Br of HBr takes the place of CH3 on Pt, and that leaves with its H.", "about": "One reaction of two uncharged molecules in the gas. The first is a precursor for atomic layer or chemical vapour deposition, a fragment of one or the product of its earlier exchanges, and the other a co-reactant, etchant, by-product or radical that it may meet. Such reactions run where doses overlap, and are only analogues of those on a surface. The reaction was listed by rule, so the same pair may react faster in another way, and its molecules may never have been made. Each is taken as a monomer, though some, such as BH3 and many of Al's, dimerise. Formulas show which atoms are joined, and no multiple bonds.", "method": {"program": "PySCF 2.15.1, in Gaussian basis sets with density fitting. Elements beyond Kr have scalar-relativistic core potentials, and lighter ones no relativity.", "search": "The learned potential OrbMol-v2 searched each molecule's shapes, conformers and spins. It sought the path from random guesses with the bonds half made, and by drawing the free molecules together, and followed each saddle down on both sides. Isomers of one complex are taken to interconvert freely.", "structures": "The lowest few forms of each molecule and the lowest path's saddles were relaxed in ωB97X-D3(BJ), in def2-TZVP with def2-SVP on C and H. So were that path's intermediates, and the reactants' complex and the deepest one where the potential binds them by over 34 kJ/mol, in one whole spin. That functional also gave the harmonic vibrations (by finite differences), the dipoles, the Mayer bond orders and the Hirshfeld charges, whose free atoms are spherical, spin-restricted Hartree–Fock ones.", "energies": "Single points on those structures in def2-TZVPD, with no counterpoise correction. ωB97M-V is the main method, and each molecule has the spin that is lowest in it. Open shells are unrestricted, and so is a singlet saddle, pair's complex or molecule with a partly filled d shell, where ωB97X-D3(BJ) finds that lower. Those states were tested for stability only in that functional, from which the others start. The d⁰ molecules of Cr, Ru and Os were tested too, unless a doubt says otherwise, but are taken as open shells only where all four functionals prefer that by 8 kJ/mol or more, since exact exchange favours it. Other singlet molecules are restricted and untested. r²SCAN has no exact exchange, and usually puts barriers too low. Spin–orbit coupling is left out, but for the levels of free O, OH and halogen atoms, which are from separate first-order PBE0 runs in our DFT code.", "CCSD(T)": "On restricted Hartree–Fock orbitals with a frozen core, in def2-TZVPP, plus MP2's change on going to def2-QZVPP. It isn't extrapolated to a complete basis. Transition metals' outer s and p shells, and the d shells of Ga to Br and In to I, are correlated in these valence bases with no counterpoise correction, which overbinds their saddles and complexes (by up to 26 kJ/mol, or 39%, in a few tests in MP2).", "thermal_terms": "Ideal gases at 1 bar, of rigid rotors with unscaled harmonic vibrations, each in one conformer. The entropy of modes under about 100 cm⁻¹ is damped by Grimme's formula. All the methods share these terms.", "rates": "Transition-state theory from the free reactants over each saddle, with Eckart's tunnelling. That is in series with their meeting, as hard spheres 5 Å across, and with the products' parting, by detailed balance with such a meeting (or for a single product, with its falling apart at kT/h). They're forward rates, in the limit of high pressure, with any complex in a steady state. An error of 10 kJ/mol changes one eightfold at 300 °C. The shared entropies' error can be tenfold too, and isn't in the spread."}, "known_errors": ["Against measurements on small molecules, ωB97M-V missed three of our five marks. Its reaction enthalpies are off by 7 kJ/mol on average (8%) in 27 cases with no transition metal, which passed, and by 20 (24%) in 14 with one, which missed. Its 16 rates of abstraction are off threefold on average, which passed. Its 12 other rates are off twentyfold, and their changes between like cases by 106%, which missed. The worst are its only two of transition metals: Ti(NMe2)4 with NH3 is ten million times too slow, for no known reason, and Fe(CO)4 with H2, which changes spin, 20,000 times too fast. Its 20 activation energies are off by 7 kJ/mol (42%), which missed. In that order CCSD(T), which lacks that Ti case, is off by 6%, 16%, elevenfold, eightfold and 21%. Four more cases have no calculated rate. Nearly all the rates are of silanes and germanes, and none is of Mo, W, Ru, Rh or Ir, nor of an exchange between centres, a silylation, an addition to an oxo or a transfer of O.", "In 47 random cases with a rate, most of them small, a separate search from other random starts gave one over ten times higher in 1 (2%), by 300,000 times, and over ten times lower in 2.", "DFT refines only the potential's lowest saddle for a stage, unless that fails. "], "molecules": {"Pt(CH3)2(CO)2": {"spin": "singlet", "reacting_bonds": ["Pt–C 2.09 Å, order 0.88"], "charges_e": ["Pt +0.27"], "dipole_D": 1.46, "symmetry_number": 2}, "HBr": {"spin": "singlet", "reacting_bonds": ["H–Br 1.42 Å, order 0.99"], "dipole_D": 0.95, "symmetry_number": 1}, "Pt(CH3)Br(CO)2": {"spin": "singlet", "reacting_bonds": ["Pt–Br 2.43 Å, order 0.76"], "charges_e": ["Pt +0.28"], "dipole_D": 3.93, "symmetry_number": 1}, "CH4": {"spin": "singlet", "reacting_bonds": ["H–C 1.10 Å, order 1.00"], "dipole_D": 0.0, "symmetry_number": 12}}, "reaction_enthalpy_at_298_K_kJ_mol": {"ωB97M-V": -119.8, "PW6B95-D3(BJ)": -126.0, "PBE0-D3(BJ)": -121.1, "r²SCAN-D4": -122.4, "CCSD(T)": -118.1, "range": "7.9 kJ/mol, 7% of their mean size", "signs": "agree"}, "of_which_zero_point_kJ_mol": 8.2, "reaction_entropy_at_298_K_J_mol_K": -10.2, "ωB97M-V_reaction_free_energy_at_1_bar_kJ_mol": {"100 °C": -116.0, "200 °C": -114.7, "300 °C": -113.3, "400 °C": -111.7}, "paths": [{"whole_spin": "singlet", "tries": 152, "path": "The lowest found. A lower one may exist.", "stages": [{"saddle_between": "the reactants' complex and the products' complex, by descents on the potential, whose saddle is like this one", "imaginary_mode_cm-1": "1088i", "enthalpy_over_the_free_reactants_at_298_K_kJ_mol": {"ωB97M-V": 69.0, "PW6B95-D3(BJ)": 65.1, "PBE0-D3(BJ)": 54.4, "r²SCAN-D4": 50.2, "CCSD(T)": 68.6, "range": "18.8 kJ/mol, 31% of their mean size", "signs": "agree"}, "of_which_zero_point_kJ_mol": 1.0, "entropy_at_298_K_J_mol_K": -146.2, "parting": ["Pt–C 2.24 Å, order 0.56", "H–Br 1.80 Å, order 0.49"], "forming": ["Pt–Br 3.05 Å, order 0.19", "H–C 1.38 Å, order 0.36"], "other_bonds_between_the_two": ["Pt–H 1.92 Å, order 0.15"], "charge_on_the_first_reactants_atoms_e": 0.35, "structure_Å": "Pt 0.00 0.00 0.00; C -0.81 0.46 -2.04; H -1.84 0.20 -2.32; H -0.79 1.51 -1.73; H -0.14 0.36 -2.90; C 1.85 0.37 -0.87; H 1.81 1.34 -1.39; H 2.00 -0.44 -1.60; H 2.70 0.39 -0.18; C 0.89 0.08 1.66; O 1.46 0.15 2.64; C -1.85 -0.38 0.67; O -2.89 -0.63 1.03; Br -0.45 -2.63 -1.47; H -0.55 -0.84 -1.64"}]}], "rates": {"°C": [100, 200, 300, 400], "log10_rate_constant_cm3_per_molecule_and_s": {"ωB97M-V": [-23.4, -21.3, -19.9, -18.9], "PW6B95-D3(BJ)": [-22.8, -20.9, -19.6, -18.6], "PBE0-D3(BJ)": [-21.3, -19.7, -18.6, -17.8], "r²SCAN-D4": [-20.7, -19.2, -18.2, -17.5], "CCSD(T)": [-23.3, -21.3, -19.9, -18.9], "range": [2.7, 2.1, 1.7, 1.4]}, "ωB97M-V_log10_chance_per_collision": [-13.8, -11.8, -10.5, -9.5], "ωB97M-V_limited_at_300_°C_by": "a saddle", "ωB97M-V_tunnelling_factor_at_the_highest_saddle": [2.3, 1.6, 1.4, 1.3]}, "run_times": ["search over shapes, conformers and spins, with the learned potential OrbMol-v2, 4 runs (2 to 13 atoms): 9 to 45 s each on 4 vCPUs (AMD EPYC, Intel Xeon).", "ωB97X-D3(BJ) relaxations and vibrations, and single points in four functionals, in PySCF, 2 runs (10 to 13 atoms): 477 to 621 s each on 8 vCPUs (AMD EPYC).", "ωB97X-D3(BJ) relaxations and vibrations, and single points in four functionals, in PySCF, 2 runs (2 to 5 atoms): 10 to 15 s each on 4 vCPUs (AMD EPYC).", "search for a reaction's path, with the learned potential OrbMol-v2, 2 runs (15 atoms): 561 to 574 s each on 16 vCPUs (AMD EPYC).", "ωB97X-D3(BJ) saddle search and vibrations, and single points in four functionals, in PySCF (15 atoms): 1,442 s on 8 vCPUs (AMD EPYC).", "CCSD(T) in a triple-zeta basis, and MP2 in that and a quadruple-zeta one, in PySCF (15 atoms): 5,152 s on 32 vCPUs (AMD EPYC).", "CCSD(T) in a triple-zeta basis, and MP2 in that and a quadruple-zeta one, in PySCF, 2 runs (10 to 13 atoms): 2,012 to 2,740 s each on 16 vCPUs (AMD EPYC, Intel Xeon).", "CCSD(T) in a triple-zeta basis, and MP2 in that and a quadruple-zeta one, in PySCF, 2 runs (2 to 5 atoms): 6 to 7 s each on 4 vCPUs (AMD EPYC)."]}